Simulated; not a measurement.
{"series": "On bare bixbyite In₂O₃(111), a reagent hands one Cl to one In atom, while the rest of it bonds to an O atom", "what_changes": "the reagent", "about": "These values are gathered from the members' own records, and the series may have further members that aren't given here. A pair of members is compared in the methods that have both. The methods disagree on it if two put it in opposite orders, each by more than any stated margin, and it's otherwise too close to tell if one is within that margin. Signs are counted likewise. A percentage is null where the mean size is within the margin. Agreement between methods doesn't show that they're right.", "quantities": [{"quantity": "the barrier from the lowest earlier minimum on the surface to the saddle, in eV"}, {"quantity": "the largest rise on the whole way from the reactants to the products, any desorption included, in eV"}, {"quantity": "the saddle's energy from the gas, in eV", "methods_and_checks": ["A model of a step in thermal atomic layer etching. Materials and reagents are varied systematically, so this pair needn't be a known or workable etch. A star marks what is bound to the surface. Each gas is the one written molecule, though some would condense or form dimers, as those of Al and Ga do strongly. Plane-wave PAW DFT on slabs in the DFT code, with no zero-point terms. A learned potential proposed the structures, r²SCAN+rVV10 converged them, and any other method is a single point on those. This sort of step hasn't been checked against measurements on surfaces. RPBE has no dispersion term, so can put a state that dispersion binds, as it does a large adsorbed molecule, far too high. The methods' agreement is therefore also counted without it. A search with twice the effort and another seed led DFT to a highest saddle or a product over 0.1 eV lower in 8 of 28 repeated cases (by up to 1.19 eV), and to another sort of outcome in 3. On bare oxides alone, it found a lower one in 4 of 7. Products in which the halogen has also taken the site of one of the surface's O weren't sought, so the series leave out the few that turned up. "], "members": [{"member": "CCl₄", "note": "O* + CCl₄ → O–CCl₃* + Cl*. C goes to a bridging O of the same In atom. The ligand lands beside the reacting atom. Its own record lists a doubt.", "r²SCAN+rVV10": -0.25, "HSE06-D3(BJ)": 0.03, "rev-vdW-DF2": -0.11, "RPBE": 0.75}, {"member": "NbCl₅", "note": "O* + NbCl₅ → O–NbCl₄* + Cl*. Nb goes to a bridging O that isn't bonded to that In atom. No path was converged up to one of its minima, so a higher saddle may lie there. Other bonds have also changed by the path's end. Another bond has changed by its saddle, so its barrier may be partly another reaction's. Its own record lists a doubt. ", "r²SCAN+rVV10": -1.91, "HSE06-D3(BJ)": -2.14, "rev-vdW-DF2": -1.28, "RPBE": 0.4, "ωB97M-V": -2.06}, {"member": "PCl₃", "note": "No reliable value was found."}, {"member": "POCl₃", "note": "O* + POCl₃ → O–POCl₂* + Cl*. P goes to a bridging O that isn't bonded to that In atom. The ligand lands beside the reacting atom.", "r²SCAN+rVV10": -0.94, "HSE06-D3(BJ)": -1.0, "rev-vdW-DF2": -0.67, "RPBE": 0.39, "ωB97M-V": -0.98}, {"member": "SOCl₂", "note": "O* + SOCl₂ → O–SOCl* + Cl*. S goes to a bridging O of the same In atom. The ligand lands beside the reacting atom.", "r²SCAN+rVV10": -0.87, "HSE06-D3(BJ)": -0.74, "rev-vdW-DF2": -0.68, "ωB97M-V": -0.62}, {"member": "SO₂Cl₂", "note": "O* + SO₂Cl₂ → O–SO₂Cl* + Cl*. S goes to a bridging O of the same In atom. The ligand lands beside the reacting atom.", "r²SCAN+rVV10": -0.38, "HSE06-D3(BJ)": -0.32, "rev-vdW-DF2": 0.01, "RPBE": 1.16, "ωB97M-V": -0.3}]}, {"quantity": "the adsorption energy, in eV", "methods_and_checks": ["A model of a step in thermal atomic layer etching. Materials and reagents are varied systematically, so this pair needn't be a known or workable etch. A star marks what is bound to the surface. Each gas is the one written molecule, though some would condense or form dimers, as those of Al and Ga do strongly. Plane-wave PAW DFT on slabs in the DFT code, with no zero-point terms. A learned potential proposed the structures, r²SCAN+rVV10 converged them, and any other method is a single point on those. This sort of step hasn't been checked against measurements on surfaces. RPBE has no dispersion term, so can put a state that dispersion binds, as it does a large adsorbed molecule, far too high. The methods' agreement is therefore also counted without it. A search with twice the effort and another seed led DFT to a highest saddle or a product over 0.1 eV lower in 8 of 28 repeated cases (by up to 1.19 eV), and to another sort of outcome in 3. On bare oxides alone, it found a lower one in 4 of 7. Products in which the halogen has also taken the site of one of the surface's O weren't sought, so the series leave out the few that turned up. "], "members": [{"member": "CCl₄", "note": "O* + CCl₄ → O–CCl₃* + Cl*. The ligand lands beside the reacting atom. Its own record lists a doubt.", "r²SCAN+rVV10": -0.89, "HSE06-D3(BJ)": -0.86, "rev-vdW-DF2": -0.66, "RPBE": 0.28}, {"member": "NbCl₅", "note": "O* + NbCl₅ → O–NbCl₄* + Cl*. The gas is bound as an adduct, by its Nb to the surface's O. Its own record lists a doubt.", "r²SCAN+rVV10": -2.88, "HSE06-D3(BJ)": -3.12, "rev-vdW-DF2": -2.36, "RPBE": -0.9, "ωB97M-V": -3.08}, {"member": "PCl₃", "note": "O* + PCl₃ → O–PCl₂* + Cl*. The ligand lands beside the reacting atom. Its own record lists a doubt.", "r²SCAN+rVV10": -0.86, "HSE06-D3(BJ)": -0.93, "rev-vdW-DF2": -0.63, "RPBE": 0.27}, {"member": "POCl₃", "note": "O* + POCl₃ → O–POCl₂* + Cl*. The ligand lands beside the reacting atom. ", "r²SCAN+rVV10": -1.1, "HSE06-D3(BJ)": -1.15, "rev-vdW-DF2": -0.86, "RPBE": -0.05, "ωB97M-V": -1.16}, {"member": "SOCl₂", "note": "O* + SOCl₂ → O–SOCl* + Cl*. The ligand lands beside the reacting atom.", "r²SCAN+rVV10": -1.09, "HSE06-D3(BJ)": -1.11, "rev-vdW-DF2": -0.86, "RPBE": -0.07, "ωB97M-V": -1.04}, {"member": "SO₂Cl₂", "note": "O* + SO₂Cl₂ → O–SO₂Cl* + Cl*. The ligand lands beside the reacting atom.", "r²SCAN+rVV10": -0.97, "HSE06-D3(BJ)": -0.88, "rev-vdW-DF2": -0.73, "RPBE": 0.25, "ωB97M-V": -0.77}], "agreement": {"margin": 0.03, "all methods but RPBE": {"on_each_member's_sign": {"agree": 6, "disagree": 0}, "on_each_pair's_order": {"agree": 11, "disagree": 1, "too_close_to_tell": 3}}, "all methods": {"on_each_member's_sign": {"agree": 3, "disagree": 3}, "on_each_pair's_order": {"agree": 11, "disagree": 1, "too_close_to_tell": 3}}, "HSE06-D3(BJ) against r²SCAN+rVV10": {"on_each_member's_sign": {"agree": 6, "disagree": 0}, "on_each_pair's_order": {"agree": 11, "disagree": 1, "too_close_to_tell": 3}, "mean_difference": -0.0433, "mean_absolute_difference_as_percent_of_the_mean_size": 6.4, "mean_absolute_difference_in_changes_between_members_as_percent_of_their_mean_size": 18.2}, "rev-vdW-DF2 against r²SCAN+rVV10": {"on_each_member's_sign": {"agree": 6, "disagree": 0}, "on_each_pair's_order": {"agree": 13, "disagree": 0, "too_close_to_tell": 2}, "mean_difference": 0.282, "mean_absolute_difference_as_percent_of_the_mean_size": 21.7, "mean_absolute_difference_in_changes_between_members_as_percent_of_their_mean_size": 13.7}, "ωB97M-V against r²SCAN+rVV10": {"on_each_member's_sign": {"agree": 4, "disagree": 0}, "on_each_pair's_order": {"agree": 5, "disagree": 0, "too_close_to_tell": 1}, "mean_difference": -0.0025, "mean_absolute_difference_as_percent_of_the_mean_size": 8.4, "mean_absolute_difference_in_changes_between_members_as_percent_of_their_mean_size": 22.8}, "RPBE against r²SCAN+rVV10": {"on_each_member's_sign": {"agree": 3, "disagree": 3}, "on_each_pair's_order": {"agree": 11, "disagree": 0, "too_close_to_tell": 4}, "mean_difference": 1.26, "mean_absolute_difference_as_percent_of_the_mean_size": 97.2, "mean_absolute_difference_in_changes_between_members_as_percent_of_their_mean_size": 49.3}}}, {"quantity": "the reaction energy, in eV", "methods_and_checks": ["A model of a step in thermal atomic layer etching. Materials and reagents are varied systematically, so this pair needn't be a known or workable etch. A star marks what is bound to the surface. Each gas is the one written molecule, though some would condense or form dimers, as those of Al and Ga do strongly. Plane-wave PAW DFT on slabs in the DFT code, with no zero-point terms. A learned potential proposed the structures, r²SCAN+rVV10 converged them, and any other method is a single point on those. This sort of step hasn't been checked against measurements on surfaces. RPBE has no dispersion term, so can put a state that dispersion binds, as it does a large adsorbed molecule, far too high. The methods' agreement is therefore also counted without it. A search with twice the effort and another seed led DFT to a highest saddle or a product over 0.1 eV lower in 8 of 28 repeated cases (by up to 1.19 eV), and to another sort of outcome in 3. On bare oxides alone, it found a lower one in 4 of 7. Products in which the halogen has also taken the site of one of the surface's O weren't sought, so the series leave out the few that turned up. "], "members": [{"member": "CCl₄", "note": "O* + CCl₄ → O–CCl₃* + Cl*. It's to the lowest product that was found, and not the path's own. In that product the ligand is mainly on another metal atom than the reacting one. Its own record lists a doubt.", "r²SCAN+rVV10": -3.33, "HSE06-D3(BJ)": -3.38, "rev-vdW-DF2": -2.8, "RPBE": -1.58}, {"member": "NbCl₅", "note": "O* + NbCl₅ → O–NbCl₄* + Cl*. In its lowest product the halogen has also taken the site of an O, so its value isn't this step's alone."}, {"member": "PCl₃", "note": "O* + PCl₃ → O–PCl₂* + Cl*. It's to the lowest product that was found, and not the path's own. In that product the ligand is mainly on another metal atom than the reacting one. Its own record lists a doubt.", "r²SCAN+rVV10": -3.42, "HSE06-D3(BJ)": -3.51, "rev-vdW-DF2": -2.9, "RPBE": -1.76}, {"member": "POCl₃", "note": "O* + POCl₃ → O–POCl₂* + Cl*. It's to the lowest product that was found, and not the path's own. In that product the ligand is mainly on another metal atom than the reacting one.", "r²SCAN+rVV10": -4.1, "HSE06-D3(BJ)": -4.28, "rev-vdW-DF2": -3.45, "RPBE": -2.32, "ωB97M-V": -4.32}, {"member": "SOCl₂", "note": "O* + SOCl₂ → O–SOCl* + Cl*. It's to the lowest product that was found, and not the path's own. In that product the ligand is mainly on another metal atom than the reacting one.", "r²SCAN+rVV10": -3.5, "HSE06-D3(BJ)": -3.65, "rev-vdW-DF2": -2.88, "RPBE": -1.85, "ωB97M-V": -3.78}, {"member": "SO₂Cl₂", "note": "O* + SO₂Cl₂ → O–SO₂Cl* + Cl*. It's to the lowest product that was found, and not the path's own. In that product the ligand is mainly on another metal atom than the reacting one.", "r²SCAN+rVV10": -3.74, "HSE06-D3(BJ)": -3.95, "rev-vdW-DF2": -3.08, "RPBE": -2.04, "ωB97M-V": -4.02}], "agreement": {"margin": 0.03, "all methods but RPBE": {"on_each_member's_sign": {"agree": 5, "disagree": 0}, "on_each_pair's_order": {"agree": 9, "disagree": 0, "too_close_to_tell": 1}}, "all methods": {"on_each_member's_sign": {"agree": 5, "disagree": 0}, "on_each_pair's_order": {"agree": 9, "disagree": 0, "too_close_to_tell": 1}}, "HSE06-D3(BJ) against r²SCAN+rVV10": {"on_each_member's_sign": {"agree": 5, "disagree": 0}, "on_each_pair's_order": {"agree": 10, "disagree": 0}, "mean_difference": -0.136, "mean_absolute_difference_as_percent_of_the_mean_size": 3.8, "mean_absolute_difference_in_changes_between_members_as_percent_of_their_mean_size": 22.0}, "rev-vdW-DF2 against r²SCAN+rVV10": {"on_each_member's_sign": {"agree": 5, "disagree": 0}, "on_each_pair's_order": {"agree": 9, "disagree": 0, "too_close_to_tell": 1}, "mean_difference": 0.596, "mean_absolute_difference_as_percent_of_the_mean_size": 16.5, "mean_absolute_difference_in_changes_between_members_as_percent_of_their_mean_size": 21.5}, "ωB97M-V against r²SCAN+rVV10": {"on_each_member's_sign": {"agree": 3, "disagree": 0}, "on_each_pair's_order": {"agree": 3, "disagree": 0}, "mean_difference": -0.26, "mean_absolute_difference_as_percent_of_the_mean_size": 6.9, "mean_absolute_difference_in_changes_between_members_as_percent_of_their_mean_size": 10.0}, "RPBE against r²SCAN+rVV10": {"on_each_member's_sign": {"agree": 5, "disagree": 0}, "on_each_pair's_order": {"agree": 10, "disagree": 0}, "mean_difference": 1.71, "mean_absolute_difference_as_percent_of_the_mean_size": 47.2, "mean_absolute_difference_in_changes_between_members_as_percent_of_their_mean_size": 18.8}}}]}